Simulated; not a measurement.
{"reaction": "RhCl(CO) + SiH2Cl2 → RhH(SiHCl2)Cl(CO)", "what": "Oxidative addition in the gas: the metal inserts into the Si–H bond of SiH2Cl2.", "about": "One reaction of two uncharged molecules in the gas. The first is a precursor for atomic layer or chemical vapour deposition, a fragment of one or the product of its earlier exchanges, and the other a co-reactant, etchant, by-product or radical that it may meet. Such reactions run where doses overlap, and are only analogues of those on a surface. The reaction was listed by rule, so the same pair may react faster in another way, and its molecules may never have been made. Each is taken as a monomer, though some, such as BH3 and many of Al's, dimerise. Formulas show which atoms are joined, and no multiple bonds.", "method": {"program": "PySCF 2.15.1, in Gaussian basis sets with density fitting. Elements beyond Kr have scalar-relativistic core potentials, and lighter ones no relativity.", "search": "The learned potential OrbMol-v2 searched each molecule's shapes, conformers and spins. It sought the path from random guesses with the bonds half made, and by drawing the free molecules together, and followed each saddle down on both sides. Isomers of one complex are taken to interconvert freely.", "structures": "The lowest few forms of each molecule and the lowest path's saddles were relaxed in ωB97X-D3(BJ), in def2-TZVP with def2-SVP on C and H. So were that path's intermediates, and the reactants' complex and the deepest one where the potential binds them by over 34 kJ/mol, in one whole spin. That functional also gave the harmonic vibrations (by finite differences), the dipoles, the Mayer bond orders and the Hirshfeld charges, whose free atoms are spherical, spin-restricted Hartree–Fock ones.", "energies": "Single points on those structures in def2-TZVPD, with no counterpoise correction. ωB97M-V is the main method, and each molecule has the spin that is lowest in it. Open shells are unrestricted, and so is a singlet saddle, pair's complex or molecule with a partly filled d shell, where ωB97X-D3(BJ) finds that lower. Those states were tested for stability only in that functional, from which the others start. The d⁰ molecules of Cr, Ru and Os were tested too, unless a doubt says otherwise, but are taken as open shells only where all four functionals prefer that by 8 kJ/mol or more, since exact exchange favours it. Other singlet molecules are restricted and untested. r²SCAN has no exact exchange, and usually puts barriers too low. Spin–orbit coupling is left out, but for the levels of free O, OH and halogen atoms, which are from separate first-order PBE0 runs in our DFT code.", "CCSD(T)": "On restricted Hartree–Fock orbitals with a frozen core, in def2-TZVPP, plus MP2's change on going to def2-QZVPP. It isn't extrapolated to a complete basis. Transition metals' outer s and p shells, and the d shells of Ga to Br and In to I, are correlated in these valence bases with no counterpoise correction, which overbinds their saddles and complexes (by up to 26 kJ/mol, or 39%, in a few tests in MP2).", "thermal_terms": "Ideal gases at 1 bar, of rigid rotors with unscaled harmonic vibrations, each in one conformer. The entropy of modes under about 100 cm⁻¹ is damped by Grimme's formula. All the methods share these terms.", "rates": "Transition-state theory from the free reactants over each saddle, with Eckart's tunnelling. That is in series with their meeting, as hard spheres 5 Å across, and with the products' parting, by detailed balance with such a meeting (or for a single product, with its falling apart at kT/h). They're forward rates, in the limit of high pressure, with any complex in a steady state. An error of 10 kJ/mol changes one eightfold at 300 °C. The shared entropies' error can be tenfold too, and isn't in the spread."}, "known_errors": ["Against measurements on small molecules, ωB97M-V missed three of our five marks. Its reaction enthalpies are off by 7 kJ/mol on average (8%) in 27 cases with no transition metal, which passed, and by 20 (24%) in 14 with one, which missed. Its 16 rates of abstraction are off threefold on average, which passed. Its 12 other rates are off twentyfold, and their changes between like cases by 106%, which missed. The worst are its only two of transition metals: Ti(NMe2)4 with NH3 is ten million times too slow, for no known reason, and Fe(CO)4 with H2, which changes spin, 20,000 times too fast. Its 20 activation energies are off by 7 kJ/mol (42%), which missed. In that order CCSD(T), which lacks that Ti case, is off by 6%, 16%, elevenfold, eightfold and 21%. Four more cases have no calculated rate. Nearly all the rates are of silanes and germanes, and none is of Mo, W, Ru, Rh or Ir, nor of an exchange between centres, a silylation, an addition to an oxo or a transfer of O.", "In 47 random cases with a rate, most of them small, a separate search from other random starts gave one over ten times higher in 1 (2%), by 300,000 times, and over ten times lower in 2.", "DFT refines only the potential's lowest saddle for a stage, unless that fails. "], "molecules": {"RhCl(CO)": {"spin": "triplet", "other_spins_over_it_kJ_mol": {"singlet, as one determinant that mixes spins (⟨S²⟩ is 0.80 in ωB97M-V), so the pure spin's gap can be twice this": {"ωB97M-V": 21.3, "PW6B95-D3(BJ)": 18.3, "PBE0-D3(BJ)": 21.6, "r²SCAN-D4": 25.5}}, "charges_e": ["Rh +0.40"], "dipole_D": 4.34, "symmetry_number": 1}, "SiH2Cl2": {"spin": "singlet", "reacting_bonds": ["Si–H 1.47 Å, order 0.94"], "charges_e": ["Si +0.35"], "dipole_D": 1.23, "symmetry_number": 2}, "RhH(SiHCl2)Cl(CO)": {"spin": "singlet", "reacting_bonds": ["Rh–Si 2.24 Å, order 1.05", "Rh–H 1.51 Å, order 0.92"], "charges_e": ["Rh +0.28"], "dipole_D": 2.65, "symmetry_number": 1}}, "the_parted_bond_in_the_product": "Si–H 2.54 Å, order 0.06", "reaction_enthalpy_at_298_K_kJ_mol": {"ωB97M-V": -170.7, "PW6B95-D3(BJ)": -179.7, "PBE0-D3(BJ)": -188.3, "r²SCAN-D4": -220.7, "CCSD(T)": -202.8, "range": "50.0 kJ/mol, 26% of their mean size", "signs": "agree"}, "of_which_zero_point_kJ_mol": 5.1, "reaction_entropy_at_298_K_J_mol_K": -160.0, "ωB97M-V_reaction_free_energy_at_1_bar_kJ_mol": {"100 °C": -110.5, "200 °C": -94.0, "300 °C": -77.6, "400 °C": -61.2}, "paths": [{"whole_spin": "singlet", "tries": 64, "path": "The lowest found. A lower one may exist.", "stages": [{"no_barrier": "On the potential the free reactants can fall together into the product with no barrier. ωB97X-D3(BJ) single points at 21 places on that approach, from +18 to -193 kJ/mol over those molecules in their lowest spins, show none over 4 kJ/mol, though one between two of them wouldn't show, and that functional and basis tend to bind more than ωB97M-V does."}]}, {"whole_spin": "triplet", "tries": 192, "path": "The lowest found. A lower one may exist.", "stages": [{"no_barrier": "On the potential the free reactants can fall together into an intermediate with both the old and the new bonds with no barrier. ωB97X-D3(BJ) single points at 18 places on that approach, from -17 to -64 kJ/mol over those molecules in their lowest spins, show none over 4 kJ/mol, though one between two of them wouldn't show, and that functional and basis tend to bind more than ωB97M-V does."}, {"saddle_between": "an intermediate with both the old and the new bonds and the product, by descents in DFT", "imaginary_mode_cm-1": "329i", "enthalpy_over_the_free_reactants_at_298_K_kJ_mol": {"ωB97M-V": 60.1, "PW6B95-D3(BJ)": 46.3, "PBE0-D3(BJ)": 36.2, "r²SCAN-D4": -2.5, "CCSD(T)": 43.1, "range": "62.6 kJ/mol, 166% of their mean size", "signs": "differ"}, "of_which_zero_point_kJ_mol": -6.3, "entropy_at_298_K_J_mol_K": -143.8, "parting": ["Si–H 3.53 Å, order 0.00"], "forming": ["Rh–Si 2.28 Å, order 0.97", "Rh–H 1.67 Å, order 0.81"], "charge_on_the_first_reactants_atoms_e": 0.09, "spin_on_them": 1.57, "structure_Å": "Rh 0.00 0.00 0.00; C 0.94 0.35 -1.66; O 1.51 0.49 -2.63; Cl -1.62 -1.34 0.75; Cl -2.54 0.93 -2.39; Si -1.71 1.38 -0.59; H 0.96 0.14 1.36; H -2.77 1.53 0.42; Cl -0.72 3.17 -0.71"}], "lowest_complexes_found": [{"what": "an intermediate with both the old and the new bonds", "enthalpy_over_the_free_reactants_at_298_K_kJ_mol": {"ωB97M-V": -43.7, "PW6B95-D3(BJ)": -47.9, "PBE0-D3(BJ)": -49.6, "r²SCAN-D4": -63.0, "range": "19.3 kJ/mol, 38% of their mean size", "signs": "agree"}, "entropy_at_298_K_J_mol_K": -140.7, "parting": ["Si–H 1.55 Å, order 0.70"], "forming": ["Rh–Si 2.55 Å, order 0.36", "Rh–H 1.84 Å, order 0.28"], "other_bonds_between_the_two": ["Rh–Cl 2.71 Å, order 0.27"], "charge_on_the_first_reactants_atoms_e": -0.07, "spin_on_them": 1.8}, {"what": "the reactants' complex", "enthalpy_over_the_free_reactants_at_298_K_kJ_mol": {"ωB97M-V": -43.7, "PW6B95-D3(BJ)": -42.8, "PBE0-D3(BJ)": -38.4, "r²SCAN-D4": -47.1, "range": "8.7 kJ/mol, 20% of their mean size", "signs": "agree"}, "entropy_at_298_K_J_mol_K": -145.1, "parting": ["Si–H 1.46 Å, order 0.96"], "forming": ["Rh–Si 3.22 Å, order 0.03", "Rh–H 3.74 Å, order 0.00"], "other_bonds_between_the_two": ["Rh–Cl 2.76 Å, order 0.22", "Rh–Cl 2.76 Å, order 0.22"], "charge_on_the_first_reactants_atoms_e": -0.16, "spin_on_them": 1.87}]}], "rates": {"whole_spin": "singlet", "no_saddle": "The methods enter only by the reaction's free energy, so their agreement says nothing of the rate's error.", "°C": [100, 200, 300, 400], "log10_rate_constant_cm3_per_molecule_and_s": {"hard spheres": [-9.6, -9.5, -9.5, -9.4]}, "ωB97M-V_log10_chance_per_collision": [0.0, 0.0, 0.0, 0.0], "ωB97M-V_limited_at_300_°C_by": "the reactants' meeting, so this is only a ceiling, and the need to line up can make the real rate far lower"}, "doubts": ["A single product has to lose its energy in collisions, so at a reactor's low pressure the rate can be far lower, or the product may fall apart in another way.", "Some of these results are doubtful; see the notes after them."], "notes_on_the_results": {"doubts": ["DFT didn't confirm the potential's lowest saddle for a stage of the triplet path, so the one given is from its next, which was up to 39 kJ/mol higher.", "The rate is the singlet path's, which the reactants in their lowest spins can reach only by a change of spin. That crossing wasn't calculated, and can make it far slower.", "The triplet path, which the reactants enter with no crossing, gives a log10 rate constant of -19.3 at 300 °C in ωB97M-V, which is what would remain if they never crossed on the way in."]}, "run_times": ["search over shapes, conformers and spins, with the learned potential OrbMol-v2, 3 runs (4 to 9 atoms): 13 to 33 s each on 4 vCPUs (Intel Xeon).", "ωB97X-D3(BJ) relaxations and vibrations, and single points in four functionals, in PySCF (4 atoms): 345 s on 16 vCPUs (Intel Xeon).", "ωB97X-D3(BJ) relaxations and vibrations, and single points in four functionals, in PySCF (5 atoms): 66 s on 4 vCPUs (AMD EPYC).", "ωB97X-D3(BJ) relaxations and vibrations, and single points in four functionals, in PySCF (9 atoms): 724 s on 8 vCPUs (AMD EPYC).", "search for a reaction's path, with the learned potential OrbMol-v2, 3 runs (9 atoms): 124 to 285 s each on 16 vCPUs (AMD EPYC, Intel Xeon).", "ωB97X-D3(BJ) single points along a path, in PySCF, 2 runs (9 atoms): 1,212 to 2,012 s each on 8 vCPUs (AMD EPYC).", "ωB97X-D3(BJ) saddle search and vibrations, and single points in four functionals, in PySCF (9 atoms): 6,077 s on 8 vCPUs (AMD EPYC).", "ωB97X-D3(BJ) relaxation of a complex, its vibrations, and single points in four functionals, in PySCF, 2 runs (9 atoms): 1,284 to 1,770 s each on 8 vCPUs (AMD EPYC).", "CCSD(T) in a triple-zeta basis, and MP2 in that and a quadruple-zeta one, in PySCF (9 atoms): 8,712 s on 32 vCPUs (AMD EPYC).", "CCSD(T) in a triple-zeta basis, and MP2 in that and a quadruple-zeta one, in PySCF (4 atoms): 470 s on 8 vCPUs (AMD EPYC).", "CCSD(T) in a triple-zeta basis, and MP2 in that and a quadruple-zeta one, in PySCF (5 atoms): 63 s on 4 vCPUs (AMD EPYC).", "CCSD(T) in a triple-zeta basis, and MP2 in that and a quadruple-zeta one, in PySCF (9 atoms): 1,708 s on 16 vCPUs (AMD EPYC)."]}